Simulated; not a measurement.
{"formula": "Mg5Ga2As6", "space_group": "Pbam", "property": "plasma frequency and Fermi velocity", "method": {"name": "r²SCAN", "program": "The DFT code and BoltzTraP2 26.3.1", "known_error": "In our tests on 28 metals, its plasma frequencies missed the measured ones by 13% in the median and were mostly too high, most of all in the magnets Fe and FeSn, at 1.7 and 2.6 times the measured."}, "caution": "Some of these results are doubtful; see the notes after them.", "structure": {"cell": {"a": 10.759, "b": 12.343, "c": 4.007}, "sites": [["Mg", "2a", 0, 0, 0], ["Mg", "4g", 0.1111, 0.2465, 0], ["Mg", "4g", 0.2075, 0.4846, 0], ["Ga", "4h", 0.1382, 0.7032, 0.5], ["As", "4g", 0.1366, 0.8173, 0], ["As", "4h", 0.0546, 0.4111, 0.5], ["As", "4h", 0.1644, 0.0972, 0.5]], "relaxed_in": "r²SCAN", "starting_structure": "a guess, made by putting other elements into another crystal's structure, and relaxing or resizing it with learned potentials"}, "values": {"plasma_frequency_eV": null, "rms_fermi_velocity_1e5_m_per_s": null, "resistivity_times_mean_free_path_1e-16_ohm_m2": null}, "ground_state": {"method": "r²SCAN", "program": "dft", "energy_above_hull_meV_per_atom": 108, "magnetic_order": "none"}, "notes_on_the_results": {"notes": ["BoltzTraP2 interpolated the bands from 1260 irreducible k-points. The sums over the Fermi surface are at 300 K, without spin–orbit coupling. The plasma frequency is Drude's, unscreened. All electrons are taken to have one mean free path λ, which isn't calculated. Correlations that make electrons heavier are left out. The figures below failed a check, so they are only a guide, and aren't given as values.", "The plasma frequency is 0.57 eV along c, 0.45 along b and 0.41 along a, with a root mean square of 0.48. The root-mean-square velocity is 2.96 × 10⁵ m/s. On their own k-mesh, these sums have 0.021 states per eV and atom at the Fermi level.", "The resistivity times λ is 473 × 10⁻¹⁶ Ω m² along c, 881 along b and 919 along a, with a harmonic mean of 692.", "With under 0.02 states per eV and atom at the Fermi level the sums are unsure, since the k-meshes may miss or misjudge such small pockets of carriers.", "The remaining notes are on the crystal's structure and ground state.", "The ground state's bands, in r²SCAN, touch or overlap only slightly, and that functional can close a real gap."]}, "run_times": {"this_property": ["r²SCAN single point with band energies, 9 runs (26 atoms, 80 k-points): from 13 s (bands at 36 k-points) to 3.1 min (bands at 320 k-points) on 16 vCPUs, summing to 12 min.", "BoltzTraP2, band interpolation and Boltzmann transport, 5 runs (26 atoms, 4 bands): from 2 s (36 irreducible k-points) to 8 s (1,260 irreducible k-points) on 4 vCPUs (AMD EPYC), summing to 17 s.", "Together these used 3.3 vCPU-hours."]}}